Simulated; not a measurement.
{"property": "local vibrational modes of a defect", "host": "bixbyite In₂O₃", "formula": "In2O3", "defect": "N on a site of O paired with N on a site of O", "symbol": "N_O–N_O", "charge": "+2", "space_group_of_the_host": "Ia-3", "series": ["Local modes of N on a site of O paired with another defect, in bixbyite In₂O₃", "Local modes of N_O–N_O in bixbyite In₂O₃, by charge", "Local modes of N_O–N_O(+2) across hosts"], "method": "Every value is calculated by DFT, and not measured, in the plane-wave PAW program VASP 6.6.1, and is in the meta-GGA r²SCAN unless it's under another method's name. The cell has 80 sites, on the lattice of r²SCAN in our DFT code, with one mean-value k-point, a cutoff of 500 eV and the PAW files In_d, N_GW_new and O_GW_new. Its charge has a uniform background, and its forces no correction for that. Each run began with a rough one in PBEsol, from neutral atoms, whose mismatch in charge can set off a BRMIX warning there. The form and spin that it starts from were the lowest at this charge in HSE06, in a search of many sites, shapes and spins in our DFT code, on an earlier build, in which this charge is stable for some Fermi levels. That leaves out states whose carrier spreads into the host's bands. Such a search misses a lower form in about 4% of cases. r²SCAN relaxed that start, and moved each light atom (N#2 and N#1) by ±0.02 Å along three axes. The other force constants began as the perfect supercell's in r²SCAN, with guessed springs for new bonds. Those that a local mode needs were then calculated, by further moves along it, until at least 95% of it lay along calculated moves. That analysis is by our own code. To compare methods, the screened hybrid HSE06 and the GGAs PBEsol and RPBE were each set to relax the defect in that cell, and to move it there along the highest of those modes, up to three (only the highest of a degenerate set), allowing for a small change in their shape. All keep that one lattice. Each method's own would change its values. There is no dispersion term, spin–orbit coupling, temperature or zero-point expansion of the lattice.", "lab_check": "For modes of heavier atoms, r²SCAN passed a check against 45 measured lines in semiconductors, with none in an oxide. It found no mode for one. Its harmonic values of the rest were 2.0% off on average and 9% at worst, and its changes between defects in one host were 8% off, with the right sign in 269 of the 270 that were over 3%. HSE06 was about 2% off, and PBEsol and RPBE 3 to 4% too low. Over both H and heavier atoms, 45 isotope shifts were 4.6% off. Most of the measured lines were read in abstracts, reviews and tables, and no mode in a gap of the host's bands was among them.", "known_error": "In 95 defects in oxides, nitrides and other crystals with wide gaps, a cell of about twice this size changed local modes by 0.5% on average and 2.6% at most, but for one that relaxed otherwise. A 2×2×2 k-mesh changed those of about 120 defects by 0.2% on average and 3% at most. Harder PAW files at 950 eV changed 115 defects' modes by 0.5% on average and 7% at most. Moving every atom changed three defects' by at most 0.2%. A mode near a band's edge can count as local in one cell and not in another, and one can be missed if it's weakly localised, above all in a gap, or if it lies mostly on a displaced neighbour. Under 1,000 cm⁻¹ HSE06's values, which come from its forces, are now and then rough. ", "definitions": "A local mode here lies outside the perfect crystal's phonon bands (over 1% above their top, or in a gap and 2.5% clear of them), and has at least 30% of its kinetic energy on the light atoms and their neighbours. The defect's other atoms may have modes of their own, which are given apart, and only where they were calculated and lie over 2% above the bands. The point group is that of the atoms within about 3 Å of the defect, to 0.05 Å. Modes that it makes degenerate are given as one, at their mean, since the cell's shape and its k-points can split them, and can lower the point group too. Wavenumbers are harmonic unless they're called anharmonic, and are for each element's commonest isotope. Whether a mode shows in infrared absorption or Raman scattering isn't calculated. A light atom's force constants and own wavenumbers are with every other atom held, along its three principal axes, and aren't lines of a spectrum. Its quartiles are those of the wavenumbers among which its kinetic energy along that axis is shared once all atoms move. Inside the host's bands these are rough, since they rest mostly on the perfect crystal's force constants, and are no sharp lines. A small v is a vacancy.", "notes": ["The perfect host's force constants were calculated with the PAW file In_d_GW in place of In_d."], "structure_in_r²SCAN": {"shape": "One N lies 0.88 Å from a 4-fold site of O, with 1 N at 1.29 Å, 3 In at 2.25 to 2.46 Å and 1 O at 2.82 Å. One N lies 0.88 Å from a 4-fold site of O, with 1 N at 1.29 Å, 3 In at 2.25 to 2.46 Å and 1 O at 2.82 Å. Those two atoms are 1.29 Å apart.", "point_group": "C2", "atoms_Å": {"N#1": "0.000 0.000 0.000", "N#2": "0.868 0.956 0.000", "In#3": "0.434 0.479 -2.154", "In#4": "0.486 -2.094 1.127", "In#5": "0.383 3.051 1.127", "In#6": "3.035 0.739 1.154", "In#7": "-2.167 0.219 1.155"}, "largest_force_left_eV/Å": 0.01}, "electrons_in_r²SCAN": {"net_spin_μB": 2, "moments_in_the_atoms'_spheres_μB": {"N#1": 0.6, "N#2": 0.6}, "least_gap_within_one_spin_at_the_k_point_eV": 1.14, "energies_of_other_net_spins_above_it_unrelaxed_eV": {"0 μB, with every electron paired (opposed spins weren't tried, and may lie lower)": 0.64, "4 μB": 2.54}}, "top_of_the_host's_phonon_bands_in_r²SCAN": "628 cm⁻¹, from the force constants of a perfect cell of 160 sites. Those lack the long-range field of the longest longitudinal optical waves, which may lie higher, or in a gap. Without that field a gap among the optical bands can also close, and a mode in it then isn't listed.", "local_modes": [{"r²SCAN_wavenumber_cm⁻¹": 1361, "degeneracy": 1, "lies": "117% above the host's phonon bands", "motion": "It mainly stretches N#1–N#2.", "shares_of_its_kinetic_energy": {"N#1": 0.5, "N#2": 0.5}, "moves_for_a_longest_of_1": {"N#1": "-0.67 -0.74 0.03", "N#2": "0.67 0.74 0.03"}, "changes_of_bonds_with_those_moves": {"N#1–N#2": 2.0, "N#2–In#3": 0.33, "N#2–In#5": -0.52, "N#2–In#6": -0.54, "N#1–In#3": 0.32, "N#1–In#4": -0.52, "N#1–In#7": -0.54}, "direction_of_N#2's_move": "3° from a ⟨110⟩ direction", "isotopes_in_r²SCAN": [{"change": "¹⁵N in place of ¹⁴N at N#2 and N#1", "wavenumber_cm⁻¹": 1315, "shift_cm⁻¹": -46.0}], "by_method_cm⁻¹": {"r²SCAN": 1361, "HSE06": 1444, "PBEsol": 1333, "RPBE": 1328}, "methods'_range_as_%_of_their_mean": 8.5}], "light_atoms_in_r²SCAN": [{"atom": "N#2", "neighbours_Å": {"N#1": 1.292, "In#3": 2.248, "In#5": 2.428, "In#6": 2.464}, "principal_axes": [{"axis": "-0.67 -0.74 -0.03", "force_constant_eV/Å²": 48.6, "own_wavenumber_cm⁻¹": 972, "quartiles_cm⁻¹": [170, 610, 1360]}, {"axis": "-0.01 -0.04 1.00", "force_constant_eV/Å²": 7.42, "own_wavenumber_cm⁻¹": 380, "quartiles_cm⁻¹": [300, 350, 440]}, {"axis": "-0.74 0.67 0.02", "force_constant_eV/Å²": 4.36, "own_wavenumber_cm⁻¹": 291, "quartiles_cm⁻¹": [210, 320, 340]}]}, {"atom": "N#1", "neighbours_Å": {"N#2": 1.292, "In#3": 2.248, "In#4": 2.426, "In#7": 2.465}, "principal_axes": [{"axis": "-0.67 -0.74 0.03", "force_constant_eV/Å²": 48.6, "own_wavenumber_cm⁻¹": 972, "quartiles_cm⁻¹": [170, 610, 1360]}, {"axis": "0.01 0.03 1.00", "force_constant_eV/Å²": 7.45, "own_wavenumber_cm⁻¹": 380, "quartiles_cm⁻¹": [300, 350, 440]}, {"axis": "-0.74 0.67 -0.01", "force_constant_eV/Å²": 4.37, "own_wavenumber_cm⁻¹": 291, "quartiles_cm⁻¹": [210, 320, 340]}]}], "bonds_by_method_Å": {"N#1–N#2": {"r²SCAN": 1.292, "HSE06": 1.281, "PBEsol": 1.29, "RPBE": 1.298}}, "host_crystal": {"primitive_cell_Å": ["5.0785 5.0785 5.0785", "5.0785 -5.0785 -5.0785", "-5.0785 5.0785 -5.0785"], "supercell_matrices": {"80 sites": [[1, 0, 1], [0, 1, 1], [-1, -1, 0]]}}, "run_times": ["r²SCAN relaxation, force constants and local modes, in VASP, in the small cell (80 atoms): 2,513 s on 32 vCPUs (AMD EPYC).", "HSE06 relaxation and displacements, in VASP, in the small cell (80 atoms): 4,026 s on 32 vCPUs (AMD EPYC).", "PBEsol relaxation and displacements, in VASP, in the small cell (80 atoms): 543 s on 16 vCPUs (AMD EPYC).", "RPBE relaxation and displacements, in VASP, in the small cell (80 atoms): 796 s on 16 vCPUs (AMD EPYC).", "r²SCAN single point at another spin, in VASP, in the small cell, 2 runs (80 atoms): 168 to 315 s each on 16 vCPUs (AMD EPYC)."]}